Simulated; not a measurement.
{"formula": "TiW2", "space_group": "P-3m1", "property": "Bader charges", "method": {"name": "r²SCAN, with Bader's analysis of the density", "program": "our DFT code", "known_error": "In our tests on over 100 crystals, our DFT code's and VASP's mean charges of an element differed by 0.01 e in the median, and by about 0.3 e at most, in perchlorates, where our DFT code's match a calculation with all the electrons."}, "notes": ["A Bader charge is not an oxidation state: in a salt it's usually smaller, and in an alloy it also counts how the atoms share the space.", "Our own script averages the atoms' charges, and gives any maximum of the density on a bond between two like atoms of a non-metal or metalloid to those atoms.", "Electrons between the atoms, as in an electride, count as an atom's unless the density has a maximum there.", "The values leave out spin–orbit coupling."], "caution": "The crystal's structure or ground state is in some doubt; see the notes after the results.", "values": {"mean_charges_e": {"Ti": 1.22, "W": -0.61}, "mean_basin_volumes_Å3": {"Ti": 9.9, "W": 18.9}}, "structure": {"cell": {"a": 4.487, "c": 2.74}, "sites": [["Ti", "1a", 0, 0, 0], ["W", "2d", "1/3", "2/3", 0.3521]], "relaxed_in": "r²SCAN", "starting_structure": "a guess, made by putting other elements into another crystal's structure, and relaxing or resizing it with learned potentials"}, "ground_state": {"method": "r²SCAN", "program": "our DFT code", "energy_above_hull_meV_per_atom": 9, "magnetic_order": "antiferromagnetic", "kind_of_order_is_decided_in_this_method": false}, "notes_on_the_results": {"notes": ["The remaining notes are on the crystal's structure and ground state.", "The magnetic order is undecided, since the lowest states are too close to rank with confidence. DFT often gives a metal weak moments that the real one lacks, so this one's may not be real."]}, "run_times": {"this_property": ["Our DFT code, r²SCAN single point with Bader charges (6 atoms, 2,304 k-points, spin-polarised): 44 s on 16 vCPUs (AMD EPYC)."]}}